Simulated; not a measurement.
{"subject": "Segregation of Ru to the Σ5 (210)[001] symmetric tilt boundary of Cu (fcc)", "series": ["Guests at the Σ5 (210)[001] symmetric tilt boundary of Cu (fcc), in which the guest changes", "Ru at the grain boundaries of Cu (fcc), in which the boundary changes", "Ru at the Σ5 (210)[001] symmetric tilt boundary of fcc metals, in which the host changes"], "method": "Plane-wave PAW r²SCAN, at a cutoff of 450 eV, with no spin–orbit coupling, zero-point energy or entropy. The periodic cell has 180 sites and one guest for every 0.86 nm² of the boundary, 8.8 Å from its images. Its size is fixed, and its second boundary, whose atoms are held, is 12.3 Å away. The learned potential PET-MAD proposed forms at the boundary from 20 starts. r²SCAN relaxed 6 of those forms, mostly the likeliest to be lowest. The perfect crystal, in a cell of 108 sites, was searched likewise. The starts had the guest both on sites and in holes, and an atom that it replaces goes to the perfect crystal. A guest beside a vacancy wasn't tried, and a large one may lie lower there. Relaxations ran to 0.015 eV/Å, looser than the program's default, on 4 k-points with a Gaussian smearing of 0.25 eV. Each energy is a single point on 27 k-points, at a smearing of 0.15 eV, with a search for lower electronic states, extrapolated to no smearing. In those the program solves a few k-points and interpolates to the rest, which isn't its default, and the search's trials take a coarser mesh. The other cells' meshes are about as dense. The other methods are such single points on r²SCAN's lowest structures, scaled to their own volume of Cu: PBEsol (360 eV, lengths × 0.9964) and RPBE (360 eV, lengths × 1.0269). Neighbours are an element's atoms up to 1.25 times as far as its nearest. A segregation energy is a form's energy less that of the guest's lowest form in the perfect crystal, so a negative one means that the boundary binds it. Whether the guest would dissolve or precipitate isn't tested.", "known_errors": "In our tests on 14 cases in metals, twice the area moved the lowest segregation energy by 0.04 eV on average (6% of the mean size, and at most 0.20 eV), and the change in the work of separation by 0.05 eV on average (5% of the mean size, and at most 0.39 eV). Harder searches on other potentials found a form over 0.05 eV lower, in the bulk or at the boundary, in none of 40 random cases, and on the faces in 1 of 40.", "lab_check": "This sort missed its lab check, of segregation energies in metals. Differences between guests' enthalpies in one metal were off by 0.43 eV, or 139% of their measured size. The median of three of our higher-energy boundaries stood for a polycrystal. Ours is the lowest site's energy at 0 K, while a measurement is made hot, and averages over many sites.", "clean_boundary": {"method": "r²SCAN", "crystal": "fcc", "sigma": 5, "disorientation_deg": 36.87, "energy_J_m2": 0.999, "excess_volume_A": 0.35, "work_of_separation_J_m2": 2.86, "roomiest_hole_radius_A": 2.02, "roomiest_hole_radius_in_the_bulk_A": 1.79, "repeat_in_coincidence_cells": 1, "found_by": "A search of 1,082 trials on interatomic potentials, ranked by the learned PET-MAD, varied the grains' slide, the boundary's number of atoms and its repeat, at the crystal's composition. r²SCAN relaxed the lowest candidates, and this is the lowest of those that ended soundly, or the simplest that ties with it."}, "in_the_perfect_crystal": [{"form": "in place of Cu", "r²SCAN": {"site_without_the_guest": {"neighbours": "12 Cu at a mean 2.53 Å", "Voronoi_volume_A3": 11.4}, "guest_to_neighbours_A": {"Cu": [2.55, 2.55, 2.56, 2.56, 2.56, 2.56, 2.56, 2.56, 2.56, 2.56, 2.56, 2.56]}, "guest_Voronoi_volume_A3": 11.8, "largest_move_of_the_host_A": 0.03, "guest_Bader_charge_e": -0.25, "guest_Hirshfeld_moment_muB": 0.0}, "PBEsol": {"guest_Hirshfeld_moment_muB": 0.0}, "RPBE": {"guest_Hirshfeld_moment_muB": 0.0}}], "at_the_boundary": [{"form": "in place of Cu, on the plane (the roomiest site)", "such_places_per_nm2": 7.0, "r²SCAN": {"site_without_the_guest": {"neighbours": "12 Cu at a mean 2.63 Å", "Voronoi_volume_A3": 13.3}, "guest_to_neighbours_A": {"Cu": [2.62, 2.62, 2.62, 2.62, 2.65, 2.65, 2.65, 2.65, 2.66, 2.67, 2.69, 2.7]}, "guest_Voronoi_volume_A3": 13.6, "largest_move_of_the_host_A": 0.07, "guest_Bader_charge_e": -0.15, "guest_Hirshfeld_moment_muB": 0.71, "segregation_energy_eV": -0.08}, "PBEsol": {"guest_Hirshfeld_moment_muB": 0.0}, "RPBE": {"guest_Hirshfeld_moment_muB": 0.0}}, {"form": "in place of Cu, 1.7 Å from the plane", "such_places_per_nm2": 13.99, "r²SCAN": {"site_without_the_guest": {"neighbours": "11 Cu at a mean 2.55 Å", "Voronoi_volume_A3": 12.5}, "guest_to_neighbours_A": {"Cu": [2.49, 2.49, 2.52, 2.59, 2.6, 2.6, 2.61, 2.61, 2.66, 2.66, 2.66]}, "guest_Voronoi_volume_A3": 13.1, "largest_move_of_the_host_A": 0.13, "guest_Bader_charge_e": -0.18, "guest_Hirshfeld_moment_muB": 0.23, "segregation_energy_eV": -0.01}}, {"form": "in place of Cu, 3.4 Å from the plane (the tightest site)", "such_places_per_nm2": 13.99, "r²SCAN": {"site_without_the_guest": {"neighbours": "12 Cu at a mean 2.53 Å", "Voronoi_volume_A3": 11.4}, "guest_to_neighbours_A": {"Cu": [2.46, 2.53, 2.54, 2.54, 2.54, 2.55, 2.55, 2.56, 2.58, 2.59, 2.62, 2.62]}, "guest_Voronoi_volume_A3": 11.8, "largest_move_of_the_host_A": 0.09, "guest_Bader_charge_e": -0.24, "guest_Hirshfeld_moment_muB": 0.0, "segregation_energy_eV": 0.03}}, {"form": "in place of Cu, 2.6 Å from the plane", "such_places_per_nm2": 13.99, "r²SCAN": {"site_without_the_guest": {"neighbours": "12 Cu at a mean 2.53 Å", "Voronoi_volume_A3": 11.5}, "guest_to_neighbours_A": {"Cu": [2.49, 2.5, 2.55, 2.55, 2.56, 2.57, 2.57, 2.58, 2.59, 2.6, 2.6, 2.63]}, "guest_Voronoi_volume_A3": 11.9, "largest_move_of_the_host_A": 0.08, "guest_Bader_charge_e": -0.24, "guest_Hirshfeld_moment_muB": 0.0, "segregation_energy_eV": 0.06}}, {"form": "on a site of Cu, whose atom it has pushed into a hole, on the plane", "such_places_per_nm2": 7.0, "r²SCAN": {"site_without_the_guest": {"neighbours": "12 Cu at a mean 2.63 Å", "Voronoi_volume_A3": 13.3}, "guest_to_neighbours_A": {"Cu": [2.52, 2.63, 2.63, 2.64, 2.64, 2.64, 2.64, 2.69, 2.69, 2.71, 2.71, 2.72, 2.72]}, "guest_Voronoi_volume_A3": 13.2, "largest_move_of_the_host_but_for_the_pushed_atom_A": 0.44, "guest_Bader_charge_e": -0.17, "guest_Hirshfeld_moment_muB": 0.54, "segregation_energy_eV": 0.27}}, {"form": "in place of Cu, 1.1 Å from the plane", "such_places_per_nm2": 13.99, "r²SCAN": {"site_without_the_guest": {"neighbours": "10 Cu at a mean 2.49 Å", "Voronoi_volume_A3": 11.8}, "guest_to_neighbours_A": {"Cu": [2.32, 2.49, 2.49, 2.5, 2.5, 2.5, 2.55, 2.62, 2.67, 2.68]}, "guest_Voronoi_volume_A3": 12.6, "largest_move_of_the_host_A": 0.17, "guest_Bader_charge_e": -0.24, "guest_Hirshfeld_moment_muB": 0.45, "segregation_energy_eV": 0.34}}], "lowest_form": {"segregation_energy_eV": {"r²SCAN": -0.08, "PBEsol": -0.07, "RPBE": 0.03}, "agreement": "In r²SCAN and PBEsol the boundary binds the guest. In RPBE the value is within 0.05 eV of zero. They span 0.11 eV, or 138% of the largest."}, "cohesion": {"method": "The cell is parted at the weakest cut that was found for the clean boundary (others may be as weak) by 13 Å of vacuum, with a dipole correction, and relaxed. The change in the work of separation is the guest's energy on the faces less that in its lowest form at the boundary (Rice and Wang's measure), so a positive one strengthens it and a negative one embrittles it. This is ideal brittle parting, with no plasticity, and it matters only as far as the guest gathers there. r²SCAN relaxed 5 of the potential's forms on the faces.", "lab_check": "This sort passed its lab check, of the sign of a guest's effect on cohesion in metals. Most of those measurements are loose, and the size of the change is unchecked.", "with_the_guest_in_its_lowest_form_on_or_just_under_either_face": {"form": "in place of Cu, 2.2 Å beneath the outermost plane of a face", "r²SCAN": {"site_without_the_guest": {"neighbours": "12 Cu at a mean 2.52 Å", "Voronoi_volume_A3": 11.3}, "guest_to_neighbours_A": {"Cu": [2.44, 2.54, 2.55, 2.55, 2.56, 2.56, 2.56, 2.57, 2.57, 2.57, 2.58, 2.58]}, "guest_Voronoi_volume_A3": 11.8, "largest_move_of_the_host_A": 0.09, "guest_Bader_charge_e": -0.22, "guest_Hirshfeld_moment_muB": 0.0, "change_in_work_function_eV": -0.07, "segregation_energy_eV": -0.12}, "PBEsol": {"guest_Hirshfeld_moment_muB": 0.0}, "RPBE": {"guest_Hirshfeld_moment_muB": 0.0}, "change_in_work_of_separation_eV_per_guest": {"r²SCAN": -0.04, "PBEsol": -0.04, "RPBE": -0.13}, "at_this_coverage": {"r²SCAN": {"J_m2": -0.01, "percent_of_the_clean_work": -0.3}}, "agreement": "In RPBE it lowers the work of separation of the boundary. In r²SCAN and PBEsol the value is within 0.05 eV of zero. They span 0.09 eV, or 69% of the largest."}, "with_the_guest_left_where_that_cut_finds_it": {"form": "in place of Cu, in the outermost plane of a face", "r²SCAN": {"site_without_the_guest": {"neighbours": "6 Cu at a mean 2.46 Å"}, "guest_to_neighbours_A": {"Cu": [2.5, 2.51, 2.52, 2.52, 2.52, 2.56]}, "largest_move_of_the_host_A": 0.05, "guest_Bader_charge_e": -0.05, "guest_Hirshfeld_moment_muB": 1.97, "change_in_work_function_eV": -0.04, "segregation_energy_eV": 0.79}, "PBEsol": {"guest_Hirshfeld_moment_muB": 1.21}, "RPBE": {"guest_Hirshfeld_moment_muB": 1.7}, "change_in_work_of_separation_eV_per_guest": {"r²SCAN": 0.87, "PBEsol": 1.19, "RPBE": 0.97}, "at_this_coverage": {"r²SCAN": {"J_m2": 0.16, "percent_of_the_clean_work": 5.7}}, "agreement": "The methods agree on the sign. In r²SCAN, PBEsol and RPBE it raises the work of this parting, which isn't the easiest. They span 0.32 eV, or 27% of the largest."}}, "structure": {"about": "The lowest form at the boundary, relaxed in r²SCAN, in Å, from the guest outwards. The boundary is normal to z.", "cell": [[10.727, 0.0, 0.0], [3.576, 7.995, 0.0], [0.0, 0.0, 24.686]], "atoms": "Ru 0.00 0.00 0.00; Cu -1.80 1.52 -1.14; Cu -1.80 1.52 1.14; Cu 1.81 1.52 1.14; Cu 1.81 1.52 -1.14; Cu 1.81 -0.89 1.71; Cu -1.81 -0.88 1.72; Cu 1.82 -0.89 -1.72; Cu -1.81 -0.89 -1.72; Cu 0.00 0.68 -2.58; Cu 0.00 0.68 2.58; Cu 0.00 -2.44 1.13; Cu 0.00 -2.44 -1.14; Cu 0.00 3.10 -1.65; Cu 0.00 3.10 1.65; Cu 3.57 -0.04 0.00; Cu -3.57 -0.04 0.00; Cu 0.00 -1.68 3.41; Cu 0.00 -1.68 -3.42; Cu 1.80 3.97 0.00; Cu -1.80 3.97 0.00; Cu -3.59 0.69 2.57; Cu -3.58 0.68 -2.57; Cu 3.58 0.68 2.57; Cu 3.59 0.68 -2.58; Cu -1.79 2.31 -3.41; Cu -1.79 2.32 3.40; Cu 1.79 2.32 3.41; Cu 1.79 2.31 -3.41; Cu -3.58 -2.48 1.13; Cu 3.58 -2.48 1.13; Cu -3.58 -2.48 -1.14; Cu 3.58 -2.48 -1.14; Cu -1.79 -0.09 4.17; Cu 1.79 -0.10 4.17; Cu -1.79 -0.10 -4.17; Cu 1.79 -0.10 -4.17; Cu 1.78 -3.31 2.56; Cu 1.79 -3.31 -2.57; Cu -1.79 -3.32 2.56; Cu -1.79 -3.33 -2.56; Cu -3.58 3.11 -1.68; Cu -3.58 3.11 1.68; Cu 3.58 3.13 1.69; Cu 3.58 3.12 -1.69; Cu 0.00 1.50 4.97; Cu 0.00 1.50 -4.98; Cu -3.58 -1.68 3.41; Cu -3.58 -1.69 -3.41; Cu 3.59 -1.68 3.41; Cu 3.59 -1.69 -3.41; Cu 5.36 1.53 1.13; Cu 5.36 1.52 -1.13; Cu -5.36 -0.89 -1.68; Cu -5.36 -0.88 1.67; Cu 0.00 3.89 -4.16; Cu 0.00 3.90 4.16; Cu -1.79 -2.50 4.97; Cu 1.79 -2.50 4.97; Cu -1.79 -2.50 -4.97; Cu 1.79 -2.50 -4.97; Cu 0.00 -0.89 5.79; Cu 0.00 -0.89 -5.79; Cu -3.58 1.50 4.98; Cu -3.57 1.50 -4.98; Cu 3.58 1.50 4.97; Cu 3.58 1.50 -4.98; Cu 5.36 3.97 0.00; Cu -3.57 3.90 -4.16; Cu -3.57 3.90 4.16; Cu 3.58 3.90 4.16; Cu 3.58 3.90 -4.16; Cu 5.36 2.32 3.41; Cu 5.37 2.32 -3.41; Cu -5.36 -0.10 4.17; Cu -5.36 -0.10 -4.17; Cu -1.78 3.10 -5.79; Cu -1.78 3.10 5.78; Cu 1.79 3.11 5.78; Cu 1.79 3.10 -5.79; Cu -5.36 -3.32 2.56; Cu -5.36 -3.33 -2.57; Cu -1.79 0.71 6.57; Cu 1.79 0.71 6.57; Cu -1.79 0.70 -6.57; Cu 1.79 0.71 -6.57; Cu -3.57 -0.89 5.79; Cu -3.57 -0.89 -5.79; Cu 3.58 -0.89 5.79; Cu 3.58 -0.89 -5.79; Cu 0.00 -3.29 6.56; Cu 0.00 -3.29 -6.56; Cu -5.36 -2.50 4.98; Cu 0.00 2.31 7.38; Cu -5.36 -2.50 -4.98; Cu 0.00 2.31 -7.38; Cu -1.79 -1.69 7.38; Cu 1.79 -1.69 7.37; Cu -1.78 -1.69 -7.38; Cu 1.79 -1.69 -7.38; Cu -3.57 -3.30 6.56; Cu -3.57 -3.30 -6.56; Cu 3.58 -3.29 6.56; Cu 3.58 -3.30 -6.56; Cu 0.00 -0.09 8.19; Cu 0.00 -0.09 -8.19; Cu 5.37 3.11 5.79; Cu 5.37 3.11 -5.79; Cu 5.37 0.70 6.56; Cu 5.37 0.70 -6.57; Cu -3.57 2.31 7.38; Cu -3.57 2.31 -7.38; Cu 3.58 2.31 7.38; Cu 3.58 2.31 -7.38; Cu -3.57 -0.09 8.19; Cu -3.57 -0.09 -8.19; Cu 3.58 -0.09 8.19; Cu 3.58 -0.09 -8.19; Cu -1.78 1.49 8.94; Cu 1.79 1.49 8.94; Cu -1.78 1.49 -8.94; Cu 1.79 1.49 -8.94; Cu -1.78 3.91 8.19; Cu -1.78 3.91 -8.19; Cu 1.79 3.91 8.19; Cu 1.79 3.91 -8.19; Cu -5.36 -1.69 7.38; Cu -5.36 -1.69 -7.38; Cu 0.00 -2.50 8.94; Cu 0.00 -2.51 -8.94; Cu -3.57 -2.51 8.94; Cu -3.57 -2.51 -8.94; Cu 3.58 -2.50 8.94; Cu 3.58 -2.51 -8.94; Cu -1.78 -0.87 9.78; Cu 1.79 -0.87 9.78; Cu -1.78 -0.87 -9.78; Cu 1.79 -0.87 -9.78; Cu 0.00 3.13 9.78; Cu 0.00 3.13 -9.78; Cu 5.37 1.49 8.94; Cu 5.37 1.49 -8.94; Cu 5.37 3.91 8.19; Cu 5.37 3.91 -8.19; Cu 0.00 0.70 10.67; Cu 0.00 0.70 -10.67; Cu -3.57 3.13 9.78; Cu -3.57 3.13 -9.78; Cu 3.58 3.13 9.78; Cu 3.58 3.13 -9.78; Cu -5.36 -0.87 9.78; Cu -5.36 -0.87 -9.78; Cu -3.57 0.70 10.67; Cu -3.57 0.70 -10.67; Cu 3.58 0.70 10.67; Cu 3.58 0.70 -10.67; Cu -1.78 -3.30 10.67; Cu 1.79 -3.30 10.67; Cu -1.78 -3.30 -10.67; Cu 1.79 -3.30 -10.67; Cu 0.00 -1.71 11.21; Cu 0.00 -1.71 -11.21; Cu -1.78 2.29 11.21; Cu -1.78 2.29 -11.21; Cu 1.79 2.29 11.21; Cu 1.79 2.29 -11.21; Cu -3.57 -1.71 11.21; Cu -3.57 -1.71 -11.21; Cu 3.58 -1.71 11.21; Cu 3.58 -1.71 -11.21; Cu -5.36 -3.30 10.67; Cu -5.36 -3.30 -10.67; Cu -1.78 -0.17 12.34; Cu 1.79 -0.17 12.34; Cu 5.37 2.29 11.21; Cu 5.37 2.29 -11.21; Cu 0.00 3.83 12.34; Cu -3.57 3.83 12.34; Cu 3.58 3.83 12.34; Cu -5.36 -0.17 12.34"}, "run_times": ["relaxations with the learned potential PET-MAD, which propose the guest's sites, 3 runs (108 to 180 atoms): 226 to 316 s each on 16 vCPUs (AMD EPYC).", "r²SCAN relaxation, 5 runs (108 to 180 atoms): 95 to 353 s each on 8 vCPUs (AMD EPYC).", "r²SCAN single point, with a search for lower electronic states, in the DFT code (108 atoms): 354 s on 16 vCPUs (AMD EPYC).", "r²SCAN single point, with a search for lower electronic states, in the DFT code, 9 runs (108 to 181 atoms): 28 to 122 s each on one H200.", "PBEsol stresses of the perfect crystal, for its lattice, in the DFT code (1 atoms): 4 s on 16 vCPUs (AMD EPYC).", "PBEsol single point, with a search for lower electronic states, in the DFT code, 2 runs (108 atoms): 319 to 565 s each on 8 vCPUs (AMD EPYC).", "RPBE stresses of the perfect crystal, for its lattice, in the DFT code (1 atoms): 5 s on 16 vCPUs (AMD EPYC).", "RPBE single point, with a search for lower electronic states, in the DFT code, 2 runs (108 atoms): 466 to 758 s each on 8 vCPUs (AMD EPYC).", "r²SCAN relaxation, 11 runs (180 to 181 atoms): 12 to 25 s each on one H200.", "r²SCAN relaxation, 3 runs (180 atoms): 23 to 39 s each on one H100.", "PBEsol single point, with a search for lower electronic states, in the DFT code (180 atoms): 35 s on one H100.", "PBEsol single point, with a search for lower electronic states, in the DFT code, 3 runs (180 atoms): 28 to 47 s each on one H200.", "RPBE single point, with a search for lower electronic states, in the DFT code, 2 runs (180 atoms): 31 to 48 s each on one H200.", "RPBE single point, with a search for lower electronic states, in the DFT code, 2 runs (180 atoms): 31 to 45 s each on one H100.", "r²SCAN single point, with a search for lower electronic states, in the DFT code, 2 runs (180 atoms): 73 to 94 s each on one H100.", "PBEsol single point, with a search for lower electronic states, in the DFT code (180 atoms): 823 s on 16 vCPUs (AMD EPYC).", "RPBE single point, with a search for lower electronic states, in the DFT code (180 atoms): 585 s on 16 vCPUs (AMD EPYC)."]}